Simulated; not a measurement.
{"reaction": "MoCl5 + SiH3NHSiH3 → Mo(N(SiH3)2)Cl4 + HCl", "site": "SiH3NHSiH3 stands for an imide bridge. The surface is silicon nitride.", "what": "Exchange. It breaks Mo–Cl and H–N, and makes Mo–N and H–Cl.", "about": "In area-selective deposition, unwanted growth often starts at a few sites or flaws of the surface that should stay bare. This is one first reaction at such a site, of a precursor, a fragment of one, an inhibitor, a co-reactant or a by-product. The second reactant is a small molecule that stands for one site of a surface, and its other groups only cap the bonds that would go on into the solid. It's free in the gas, so it lacks the solid's stiffness, crowding and neighbouring sites, and a cap that bends round and binds can set a value or a trend. Each molecule is taken as a monomer, though some dimerise, as many of Al's do. The entropies and rates are those of two free molecules, so they don't give a chance of sticking to a surface. The reaction was listed by rule, so the same pair may react faster in another way, and its molecules may never have been made. A complex may be held by a cap, and needn't be the lowest. Formulas show which atoms were joined at the start, and no multiple bonds.", "method": {"program": "PySCF 2.15.1, in Gaussian basis sets with density fitting. Elements beyond Kr have scalar-relativistic core potentials, and lighter ones no relativity.", "search": "The learned potential OrbMol-v2 searched each molecule's shapes, conformers and spins. It sought the path from random guesses with the bonds half made, and by drawing the free molecules together, and followed each saddle down on both sides. Isomers of one complex are taken to interconvert freely.", "structures": "The lowest few forms of each molecule and the lowest path's saddles were relaxed in ωB97X-D3(BJ), in def2-TZVP with def2-SVP on C and H. So were that path's intermediates, and the reactants' complex and the deepest one where the potential binds them by over 34 kJ/mol, in one whole spin. That functional also gave the harmonic vibrations (by finite differences), the dipoles, the Mayer bond orders and the Hirshfeld charges, whose free atoms are spherical, spin-restricted Hartree–Fock ones. A structure that is marked as repeated is ωB97X-V's instead, as are its vibrations.", "energies": "Single points on those structures in def2-TZVPD, with no counterpoise correction. ωB97M-V is the main method, and each molecule has the spin that is lowest in it. Open shells are unrestricted, and so is a singlet saddle, pair's complex or molecule with a partly filled d shell, where ωB97X-D3(BJ) finds that lower. Those states were tested for stability only in that functional, from which the others start. The d⁰ molecules of Cr, Ru and Os were tested too, unless a doubt says otherwise, but are taken as open shells only where all four functionals prefer that by 8 kJ/mol or more, since exact exchange favours it. Other singlet molecules are restricted and untested. r²SCAN has no exact exchange, and usually puts barriers too low. Spin–orbit coupling is left out, but for the levels of free O, OH and halogen atoms, which are from separate first-order PBE0 runs in our DFT code.", "thermal_terms": "Ideal gases at 1 bar, of rigid rotors with unscaled harmonic vibrations, each in one conformer. The entropy of modes under about 100 cm⁻¹ is damped by Grimme's formula. All the methods share these terms.", "rates": "Transition-state theory from the free reactants over each saddle, with Eckart's tunnelling. That is in series with their meeting, as hard spheres 5 Å across, and with the products' parting, by detailed balance with such a meeting (or for a single product, with its falling apart at kT/h). They're forward rates, in the limit of high pressure, with any complex in a steady state. An error of 10 kJ/mol changes one eightfold at 300 °C. The shared entropies' error can be tenfold too, and isn't in the spread."}, "known_errors": ["Against measurements on small molecules, ωB97M-V missed three of our five marks. Its reaction enthalpies are off by 7 kJ/mol on average (8%) in 27 cases with no transition metal, which passed, and by 20 (24%) in 14 with one, which missed. Its 16 rates of abstraction are off threefold on average, which passed. Its 12 other rates are off twentyfold, and their changes between like cases by 106%, which missed. The worst are its only two of transition metals: Ti(NMe2)4 with NH3 is ten million times too slow, for no known reason, and Fe(CO)4 with H2, which changes spin, 20,000 times too fast. Its 20 activation energies are off by 7 kJ/mol (42%), which missed. In that order CCSD(T), which lacks that Ti case, is off by 6%, 16%, elevenfold, eightfold and 21%. Four more cases have no calculated rate. Nearly all the rates are of silanes and germanes, and none is of Mo, W, Ru, Rh or Ir, nor of an exchange between centres, a silylation, an addition to an oxo or a transfer of O.", "In 47 random cases with a rate, most of them small, a separate search from other random starts gave one over ten times higher in 1 (2%), by 300,000 times, and over ten times lower in 2.", "DFT refines only the potential's lowest saddle for a stage, unless that fails. ", "No site's model was checked against a measurement on a surface. So a small difference between two sites may be chance."], "molecules": {"MoCl5": {"spin": "doublet", "reacting_bonds": ["Mo–Cl 2.28 Å, order 1.13"], "charges_e": ["Mo +0.65"], "dipole_D": 1.23, "symmetry_number": 2}, "SiH3NHSiH3": {"spin": "singlet", "reacting_bonds": ["H–N 1.01 Å, order 0.91"], "dipole_D": 0.92, "symmetry_number": 2}, "Mo(N(SiH3)2)Cl4": {"spin": "doublet", "reacting_bonds": ["Mo–N 1.82 Å, order 1.27"], "charges_e": ["Mo +0.70"], "dipole_D": 4.82, "symmetry_number": 2}, "HCl": {"spin": "singlet", "reacting_bonds": ["H–Cl 1.28 Å, order 0.99"], "dipole_D": 1.26, "symmetry_number": 1}}, "reaction_enthalpy_at_298_K_kJ_mol": {"ωB97M-V": -31.9, "PW6B95-D3(BJ)": -25.9, "PBE0-D3(BJ)": -23.7, "r²SCAN-D4": -12.0, "range": "19.9 kJ/mol, 85% of their mean size", "signs": "agree"}, "of_which_zero_point_kJ_mol": -7.9, "reaction_entropy_at_298_K_J_mol_K": -45.1, "ωB97M-V_reaction_free_energy_at_1_bar_kJ_mol": {"100 °C": -15.3, "200 °C": -11.4, "300 °C": -7.7, "400 °C": -4.2}, "paths": [{"whole_spin": "doublet", "tries": 128, "path": "The lowest found. A lower one may exist.", "stages": [{"repeated": "So it was repeated in ωB97X-V, which gave any structure and vibrations here. ", "saddle_between": "the reactants' complex and the products' complex, by descents on the potential, whose saddle is like this one", "imaginary_mode_cm-1": "887i", "enthalpy_over_the_free_reactants_at_298_K_kJ_mol": {"ωB97M-V": 30.0, "PW6B95-D3(BJ)": 25.0, "PBE0-D3(BJ)": 19.2, "r²SCAN-D4": 22.7, "range": "10.8 kJ/mol, 45% of their mean size", "signs": "agree"}, "of_which_zero_point_kJ_mol": -8.0, "entropy_at_298_K_J_mol_K": -199.7, "parting": ["Mo–Cl 2.74 Å, order 0.54", "H–N 1.43 Å, order 0.22"], "forming": ["Mo–N 2.02 Å, order 0.79", "H–Cl 1.45 Å, order 0.65"], "charge_on_the_first_reactants_atoms_e": 0.03, "spin_on_them": 1.0, "structure_Å": "Mo 0.00 0.00 0.00; Cl 1.98 0.84 0.84; Cl 0.57 -2.04 0.68; Cl -2.03 -0.82 -0.73; Cl -0.66 2.62 -0.47; Cl 0.71 0.18 -2.11; Si -0.07 0.87 3.16; H -1.12 0.81 4.20; H 0.82 -0.30 3.32; H 0.65 2.16 3.24; N -0.96 0.79 1.60; H -0.85 1.99 0.83; Si -2.75 0.77 1.80; H -3.03 1.67 2.95; H -3.39 1.33 0.59; H -3.19 -0.61 2.11"}], "lowest_complexes_found": [{"what": "the reactants' complex", "enthalpy_over_the_free_reactants_at_298_K_kJ_mol": {"ωB97M-V": -63.2, "PW6B95-D3(BJ)": -67.8, "PBE0-D3(BJ)": -64.8, "r²SCAN-D4": -56.0, "range": "11.8 kJ/mol, 19% of their mean size", "signs": "agree"}, "entropy_at_298_K_J_mol_K": -198.7, "parting": ["Mo–Cl 2.28 Å, order 1.11", "H–N 1.02 Å, order 0.88"], "forming": ["Mo–N 2.29 Å, order 0.42", "H–Cl 2.52 Å, order 0.00"], "charge_on_the_first_reactants_atoms_e": -0.07, "spin_on_them": 0.98}]}], "rates": {"°C": [100, 200, 300, 400], "log10_rate_constant_cm3_per_molecule_and_s": {"ωB97M-V": [-20.8, -19.7, -18.9, -18.4], "PW6B95-D3(BJ)": [-20.1, -19.2, -18.5, -18.0], "PBE0-D3(BJ)": [-19.3, -18.5, -18.0, -17.5], "r²SCAN-D4": [-19.7, -18.9, -18.3, -17.8], "range": [1.5, 1.2, 0.9, 0.9]}, "ωB97M-V_log10_chance_per_collision": [-11.2, -10.2, -9.5, -8.9], "ωB97M-V_limited_at_300_°C_by": "a saddle", "ωB97M-V_tunnelling_factor_at_the_highest_saddle": [1.7, 1.4, 1.3, 1.2]}, "run_times": ["search over shapes, conformers and spins, with the learned potential OrbMol-v2, 4 runs (2 to 14 atoms): 10 to 52 s each on 4 vCPUs (AMD EPYC, Intel Xeon).", "ωB97X-D3(BJ) relaxations and vibrations, and single points in four functionals, in PySCF, 2 runs (6 to 14 atoms): 1,621 to 1,779 s each on 16 vCPUs (AMD EPYC).", "ωB97X-D3(BJ) relaxations and vibrations, and single points in four functionals, in PySCF, 2 runs (2 to 10 atoms): 8 to 154 s each on 4 vCPUs (AMD EPYC, Intel Xeon).", "search for a reaction's path, with the learned potential OrbMol-v2, 2 runs (16 atoms): 350 to 511 s each on 16 vCPUs (AMD EPYC).", "ωB97X-D3(BJ) saddle search and vibrations, and single points in four functionals, in PySCF (16 atoms): 3,322 s on 16 vCPUs (AMD EPYC).", "ωB97X-V saddle search and vibrations, and single points in four functionals, in PySCF (16 atoms): 2,630 s on 32 vCPUs (AMD EPYC).", "ωB97X-D3(BJ) relaxation of a complex, its vibrations, and single points in four functionals, in PySCF (16 atoms): 5,163 s on 16 vCPUs (AMD EPYC)."]}